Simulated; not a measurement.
{"material": "Pm-3m FeNi₃(110) on Pnma LaYO₃(001)", "family": "metals on semiconductors and insulators", "design": {"substrate": "LaYO3", "film": "FeNi3", "fit": 1}, "method": "One abrupt interface between two stoichiometric slabs in vacuum, at 0 K, with the film strained to the substrate. Indices are on the axes of each space group's standard setting. Each crystal was relaxed beforehand in r²SCAN+rVV10 in VASP. The learned potential PET-MAD ranked its faces and endings, and with D3 chose the arrangement, and but for magnetic metals and some other magnets set the film's thinning and inner displacements and each slab's far face, which DFT holds as they are. r²SCAN+rVV10 in our DFT code (PAW, 480 eV, dipole correction) relaxed up to 6 Å on each side of the interface, and the same atoms of each slab alone, for up to three pairs of endings. The values are those of the pair with the highest work of separation less the cost of its two cuts, which is the potential's less what the bare slabs gain in DFT. Band edges are those of the unstrained bulk crystals in HSE06, plus any spin–orbit shift from r²SCAN in VASP, lined up by the atoms' potentials in each slab's middle, and followed to the interface along any field there.", "check_against_measurements": {"summary": "The barriers were compared with published measurements on 249 pairs, whatever face was measured and with a pair's two barriers related by its measured gap, and were 0.45 eV off for electrons and 0.53 for holes (root mean square), with the largest misses on wide gaps. Their differences between two substrates under one metal beat predicting none, though for electrons only narrowly without the gaps of over 5 eV, but those between two metals on one substrate didn't: they were 0.44 eV off against 0.38, though 70% of those measured at 0.2 eV or more had the right sign. The works were compared with those of 62 pairs, mostly from liquid drops on ceramics or glass and then raised by 28% (the median by which the solid metals' calculated surface energies exceed their liquids' measured surface tensions), and were 0.76 J/m² too high on average, most of all on nitrides, SiC and diamond, and their differences were worse than predicting none (1.04 against 0.54 J/m²). The dipole is unchecked. Where two metals' barriers were calculated to differ by 0.65 eV or more, the measured difference was typically a third of that, so a ranking of metals is the calculation's, and may not hold in real contacts. The 25 electron barriers that were calculated at 0.6 eV or less, with 1.5 eV or more for holes, were 0.5 eV too low on average. About a fifth of the library was added after this comparison: most of its magnets, ordered alloys and semimetals, every crystal of over 24 atoms, and those with Pr, Nd or a noble gas. Eleven electron barriers with those metals, seven of them Cr's, were then 0.77 eV off, or 0.43 without Cr on BN, which was 2.2 eV too low. Three more were stopped unfinished.", "properties": {"electron barrier": {"bar": "missed, with an error in a change of substrate of 0.63 eV, against a bar of 0.40 and 1.31 for predicting no change", "least_change_taken_as_resolved": "0.65 eV"}, "hole barrier": {"bar": "missed, with an error in a change of substrate of 0.80 eV, against a bar of 0.40 and 1.71 for predicting no change", "least_change_taken_as_resolved": "0.8 eV"}}, "failed": {"a barrier's change between two metals on one substrate": "an error of 0.44 eV, against a bar of 0.40 and 0.38 for predicting no change", "work of separation": "an error in a change of 1.04 J/m², against a bar of 0.45 and 0.54 for predicting no change"}}, "known_limit": "Against measurements of liquid metals on crystals with a gap, this method's works of separation did worse than predicting no change. They are those of ideal, clean faces, and can be many times the measured ones, above all on diamond, SiC and nitrides.", "warnings": ["Nothing tests how far the two crystals would react in time, or whether this interface could be grown. Other faces, endings or oxygen contents can give very different values."], "substrate": {"formula": "LaYO3", "space_group": "Pnma", "lattice_lengths_A": [6.075, 8.487, 5.868], "face": "(001)", "cells_in_the_ending": 1, "outer_planes_before_relaxing": "O₂, O at 0.4 Å, La₂Y₂ at 1.1 Å, O at 1.9 Å", "on_the_relaxed_bare_face": "each element's outermost atom lies at a depth of 0.0 Å for O, 0.5 Å for La and 0.8 Å for Y", "hse06_gap_eV": 6.36, "r2scan_rvv10_gap_without_spin_orbit_coupling_eV": 4.99, "spin_orbit_coupling_included": true, "bare_ionisation_energy_eV": 6.18, "bare_electron_affinity_eV": -0.18}, "film": {"formula": "FeNi3", "space_group": "Pm-3m", "lattice_lengths_A": [3.505, 3.505, 3.505], "face": "(110)", "cells_in_the_ending": 1, "outer_planes_before_relaxing": "Ni₂, FeNi at 1.2 Å, Ni₂ at 2.5 Å", "on_the_relaxed_bare_face": "each element's outermost atom lies at a depth of 0.0 Å for Ni and 1.1 Å for Fe", "note": "The lattice lengths are the unstrained crystal's, and the bare levels the strained film's.", "bare_work_function_eV": 4.45}, "fit": "3 cells of FeNi₃(110) on 1 of LaYO₃(001), with [1-11] along [100], in 51.6 Å² and 130 atoms; the film is strained by +0.1% and −1.1% in the plane and +0.6% along its normal", "values": {"electron_barrier_eV": 2.84, "hole_barrier_eV": 3.52, "work_of_separation_J_per_m2": 2.15, "shortest_distance_across_A": 1.94, "interface_dipole_eV": 1.79}, "standard_errors": {}, "definitions": {"electron_barrier_eV": "The substrate's conduction edge less the Fermi level.", "hole_barrier_eV": "The Fermi level less the substrate's valence edge.", "work_of_separation_J_per_m2": "The energy to part the interface into two relaxed slabs, with the film still strained.", "shortest_distance_across_A": "The shortest distance between an atom of the substrate and one of the film.", "interface_dipole_eV": "How far joining raises the film's levels against the substrate's, from where a common vacuum level puts them."}, "search": ["the learned potential PET-MAD, with D3's dispersion, relaxed 32 placings of 2 pairs of endings, and has a work of separation of 2.20 J/m² for this one", "LaYO₃ ends, before relaxing and in one cell of its face, in O₂, O at 0.4 Å, La₂Y₂ at 1.1 Å, O at 1.9 Å", "FeNi₃ ends, before relaxing and in one cell of its face, in Ni₂, FeNi at 1.2 Å, Ni₂ at 2.5 Å", "the potential has no spin, and was given Cr in place of Fe", "in the search, ferromagnetic FeNi₃ kept its bulk's structure throughout"], "other_endings": ["in the same DFT with FeNi₃ ending in FeNi, Ni₂ at 1.2 Å, FeNi at 2.5 Å, which ranks 0.16 J/m² behind: electron barrier 2.79 eV, hole barrier 3.57 eV, dipole +1.53 eV and work of separation 1.97 J/m², with a bare work function of 4.14 eV for FeNi₃ and Fe–O nearest across (its joined cell's furthest atom, of O, moved 0.73 Å)"], "bonding": "shortest distance across 1.94 Å (Ni–O, the film's atom first); contacts within 1.17 times their covalent radii and 0.7 Å of both atoms' shortest: Ni–O 11.6 per nm² at 1.94–2.17 Å, Ni–Y 3.9 per nm² at 3.01–3.58 Å, Ni–La 3.9 per nm² at 3.17–3.61 Å, Fe–Y 1.9 per nm² at 3.54 Å, Fe–La 1.9 per nm² at 3.66 Å", "structure": {"cell_A": [[6.075, 0.0, 0.0], [0.0, 8.487, 0.0], [0.0, 0.0, 46.08]], "symbols": "O O O La Y Y La O O O O O O La Y Y La O O O O O O La Y Y La O O O O O O La Y Y La O O O O O O La Y Y La O O O O O O La Y Y La O O O O O O La Y Y La O O O Fe Ni Ni Ni Fe Ni Ni Ni Fe Ni Ni Ni Fe Ni Ni Ni Fe Ni Ni Ni Fe Ni Ni Ni Fe Ni Ni Ni Fe Ni Ni Ni Fe Ni Ni Ni Fe Ni Ni Ni Fe Ni Ni Ni Fe Ni Ni Ni Fe Ni Ni Ni Fe Ni Ni Ni Fe Ni Ni Ni", "substrate_atoms": 70, "positions_from_the_learned_potential_A": [[2.26, 4.06, 7.08], [2.26, 0.18, 7.08], [0.55, 6.37, 7.49], [3.26, 2.12, 7.79], [0.22, 8.47, 7.94], [0.23, 4.27, 7.94], [2.94, 6.37, 7.61], [5.65, 2.12, 8.08], [4.31, 4.89, 8.98], [4.3, 7.84, 8.97], [1.01, 4.53, 9.9], [1.01, 8.21, 9.9], [2.72, 2.12, 10.03], [5.75, 6.36, 10.66], [3.07, 8.47, 10.76], [3.07, 4.26, 10.76], [0.36, 2.12, 10.94], [3.39, 6.37, 11.54], [4.9, 3.66, 11.92], [4.9, 0.59, 11.92], [1.86, 3.66, 12.6], [1.86, 0.59, 12.6], [0.36, 6.37, 12.96], [3.34, 2.12, 13.63], [0.0, 0.0, 13.72], [0.0, 4.24, 13.72], [2.74, 6.37, 13.82], [5.71, 2.12, 14.49], [4.22, 4.83, 14.85], [4.22, 7.9, 14.85], [1.18, 4.83, 15.53], [1.18, 7.9, 15.53], [2.67, 2.12, 15.89], [5.77, 6.37, 16.56], [3.04, 0.0, 16.66], [3.04, 4.24, 16.66], [0.3, 2.12, 16.75], [3.4, 6.37, 17.42], [4.9, 3.66, 17.78], [4.9, 0.59, 17.78], [1.86, 3.66, 18.46], [1.86, 0.59, 18.46], [0.36, 6.37, 18.83], [3.34, 2.12, 19.5], [0.0, 0.0, 19.59], [0.0, 4.24, 19.59], [2.74, 6.37, 19.68], [5.71, 2.12, 20.35], [4.22, 4.83, 20.72], [4.22, 7.9, 20.72], [1.2, 4.85, 21.37], [1.19, 7.87, 21.38], [2.67, 2.12, 21.77], [5.76, 6.35, 22.38], [3.02, 0.02, 22.51], [3.02, 4.22, 22.51], [0.27, 2.14, 22.67], [3.39, 6.37, 23.23], [4.89, 3.71, 23.65], [4.83, 0.65, 23.74], [1.7, 3.63, 24.27], [1.74, 0.59, 24.28], [0.36, 6.39, 24.65], [3.23, 2.1, 25.37], [6.05, 8.47, 25.5], [6.0, 4.32, 25.49], [2.73, 6.35, 25.45], [5.73, 2.15, 26.25], [3.8, 4.4, 26.18], [3.94, 8.17, 26.32], [4.84, 5.16, 39.0], [0.79, 3.75, 39.0], [0.79, 5.87, 37.75], [4.84, 7.28, 37.75], [2.81, 6.57, 36.51], [4.84, 5.16, 36.51], [4.84, 7.28, 35.26], [0.79, 5.87, 35.26], [4.84, 5.16, 34.01], [2.81, 6.57, 34.01], [0.79, 5.87, 32.77], [4.84, 7.28, 32.77], [2.81, 6.57, 31.52], [4.84, 5.16, 31.52], [4.84, 7.28, 30.28], [0.79, 5.87, 30.28], [4.84, 5.16, 29.03], [2.81, 6.57, 29.03], [0.79, 5.87, 27.78], [4.84, 7.28, 27.78], [0.79, 7.99, 39.0], [2.81, 6.57, 39.0], [2.81, 0.21, 37.75], [0.79, 1.62, 37.75], [4.84, 0.92, 36.51], [0.79, 7.99, 36.51], [0.79, 1.62, 35.26], [2.81, 0.21, 35.26], [0.79, 7.99, 34.01], [4.84, 0.92, 34.01], [2.81, 0.21, 32.77], [0.79, 1.62, 32.77], [4.84, 0.92, 31.52], [0.79, 7.99, 31.52], [0.79, 1.62, 30.28], [2.81, 0.21, 30.28], [0.79, 7.99, 29.03], [4.84, 0.92, 29.03], [2.81, 0.21, 27.78], [0.79, 1.62, 27.78], [2.81, 2.33, 39.0], [4.84, 0.92, 39.0], [4.84, 3.04, 37.75], [2.81, 4.45, 37.75], [0.79, 3.75, 36.51], [2.81, 2.33, 36.51], [2.81, 4.45, 35.26], [4.84, 3.04, 35.26], [2.81, 2.33, 34.01], [0.79, 3.75, 34.01], [4.84, 3.04, 32.77], [2.81, 4.45, 32.77], [0.79, 3.75, 31.52], [2.81, 2.33, 31.52], [2.81, 4.45, 30.28], [4.84, 3.04, 30.28], [2.81, 2.33, 29.03], [0.79, 3.75, 29.03], [4.84, 3.04, 27.78], [2.81, 4.45, 27.78]], "relaxed_positions_A": [[2.26, 4.06, 7.08], [2.26, 0.18, 7.08], [0.55, 6.37, 7.49], [3.26, 2.12, 7.79], [0.22, 8.47, 7.94], [0.23, 4.27, 7.94], [2.94, 6.37, 7.61], [5.65, 2.12, 8.08], [4.31, 4.89, 8.98], [4.3, 7.84, 8.97], [1.01, 4.53, 9.9], [1.01, 8.21, 9.9], [2.72, 2.12, 10.03], [5.75, 6.36, 10.66], [3.07, 8.47, 10.76], [3.07, 4.26, 10.76], [0.36, 2.12, 10.94], [3.39, 6.37, 11.54], [4.9, 3.66, 11.92], [4.9, 0.59, 11.92], [1.86, 3.66, 12.6], [1.86, 0.59, 12.6], [0.36, 6.37, 12.96], [3.34, 2.12, 13.63], [0.0, 0.0, 13.72], [0.0, 4.24, 13.72], [2.74, 6.37, 13.82], [5.71, 2.12, 14.49], [4.22, 4.83, 14.85], [4.22, 7.9, 14.85], [1.18, 4.83, 15.53], [1.18, 7.9, 15.53], [2.67, 2.12, 15.89], [5.77, 6.37, 16.56], [3.04, 0.0, 16.66], [3.04, 4.24, 16.66], [0.3, 2.12, 16.75], [3.4, 6.37, 17.42], [4.9, 3.66, 17.78], [4.9, 0.59, 17.78], [1.86, 3.66, 18.46], [1.86, 0.59, 18.46], [0.36, 6.37, 18.83], [3.34, 2.12, 19.5], [0.0, 0.0, 19.59], [0.0, 4.24, 19.59], [2.74, 6.37, 19.68], [5.71, 2.12, 20.35], [4.22, 4.83, 20.72], [4.22, 7.9, 20.72], [1.19, 4.83, 21.38], [1.19, 7.88, 21.38], [2.69, 2.12, 21.77], [5.78, 6.34, 22.41], [3.03, 0.01, 22.51], [3.03, 4.22, 22.51], [0.29, 2.13, 22.66], [3.4, 6.36, 23.23], [4.94, 3.75, 23.64], [4.85, 0.61, 23.72], [1.76, 3.64, 24.29], [1.73, 0.59, 24.27], [0.37, 6.37, 24.71], [3.27, 2.07, 25.37], [6.05, 8.46, 25.5], [6.05, 4.29, 25.5], [2.8, 6.29, 25.47], [5.73, 2.13, 26.2], [3.91, 4.3, 26.29], [3.94, 8.15, 26.31], [4.83, 5.17, 38.98], [0.78, 3.75, 38.98], [0.78, 5.87, 37.73], [4.83, 7.29, 37.73], [2.81, 6.58, 36.49], [4.83, 5.17, 36.49], [4.83, 7.29, 35.24], [0.78, 5.87, 35.24], [4.83, 5.17, 33.99], [2.81, 6.58, 33.99], [0.78, 5.87, 32.76], [4.83, 7.29, 32.76], [2.81, 6.58, 31.51], [4.83, 5.16, 31.51], [4.84, 7.29, 30.28], [0.78, 5.89, 30.32], [4.83, 5.19, 28.98], [2.8, 6.56, 29.07], [0.79, 5.92, 27.9], [4.79, 7.33, 27.87], [0.78, 8.0, 38.98], [2.81, 6.58, 38.98], [2.81, 0.22, 37.73], [0.78, 1.63, 37.73], [4.83, 0.92, 36.49], [0.78, 8.0, 36.49], [0.78, 1.63, 35.24], [2.81, 0.22, 35.24], [0.78, 8.0, 33.99], [4.83, 0.92, 33.99], [2.81, 0.22, 32.75], [0.78, 1.63, 32.75], [4.83, 0.93, 31.5], [0.78, 8.0, 31.51], [0.78, 1.64, 30.25], [2.78, 0.21, 30.26], [0.78, 8.04, 28.93], [4.82, 0.95, 29.09], [2.81, 0.18, 27.82], [0.75, 1.72, 27.79], [2.81, 2.34, 38.98], [4.83, 0.92, 38.98], [4.83, 3.05, 37.73], [2.81, 4.46, 37.73], [0.78, 3.75, 36.49], [2.81, 2.34, 36.49], [2.81, 4.46, 35.24], [4.83, 3.05, 35.24], [2.81, 2.34, 33.99], [0.78, 3.75, 33.99], [4.83, 3.04, 32.75], [2.8, 4.46, 32.76], [0.77, 3.75, 31.49], [2.8, 2.34, 31.51], [2.79, 4.46, 30.29], [4.81, 3.06, 30.25], [2.76, 2.3, 28.98], [0.76, 3.8, 29.04], [4.79, 3.02, 27.79], [2.74, 4.42, 27.83]], "largest_force_eV_per_A": 0.06}, "run_times": ["structure search with the learned potential PET-MAD and D3 (130 atoms): 430 s on 16 vCPUs (AMD EPYC).", "r²SCAN+rVV10 potentials and edges of a bulk crystal in our DFT code (20 atoms): 8 s on 16 vCPUs (AMD EPYC).", "HSE06 band edges of a bulk crystal in our DFT code (20 atoms): 29 s on 60 vCPUs (AMD EPYC).", "r²SCAN+rVV10 relaxation of a slab in our DFT code, 6 runs (60 to 130 atoms): 77 to 3,683 s each on 16 vCPUs (Intel Xeon).", "r²SCAN+rVV10 single point of a slab in our DFT code, 2 runs (130 atoms): 440 to 490 s each on 60 vCPUs (Intel Xeon).", "r²SCAN+rVV10 single point of a slab in our DFT code, 3 runs (60 to 70 atoms): 83 to 259 s each on 16 vCPUs (AMD EPYC, Intel Xeon)."]}